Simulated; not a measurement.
{"material": "I4₁/a CaZnF₄(001) on F-43m BN(100)", "family": "junctions of semiconductors and insulators", "design": {"substrate": "BN F-43m", "film": "CaZnF4", "fit": 1}, "method": "One abrupt interface between two stoichiometric slabs in vacuum, at 0 K, with the film strained to the substrate. Indices are on the axes of each space group's standard setting. Each crystal was relaxed beforehand in r²SCAN+rVV10 in VASP. The learned potential PET-MAD ranked its faces and endings, and with D3 chose the arrangement, and but for magnetic metals and some other magnets set the film's thinning and inner displacements and each slab's far face, which DFT holds as they are. r²SCAN+rVV10 in our DFT code (PAW, 480 eV, dipole correction) relaxed up to 6 Å on each side of the interface, and the same atoms of each slab alone, for up to three pairs of endings. The values are those of the pair with the highest work of separation less the cost of its two cuts, which is the potential's less what the bare slabs gain in DFT. Band edges are those of the unstrained bulk crystals in HSE06, plus any spin–orbit shift from r²SCAN in VASP, lined up by the atoms' potentials in each slab's middle, and followed to the interface along any field there.", "check_against_measurements": {"summary": "The valence offsets were compared with published measurements on 103 pairs, whatever face was measured, and the conduction offsets on 40, many of them derived from measured gaps. They were 0.91 and 0.93 eV off (root mean square). Half of the valence offsets were within 0.38 eV, but 19 missed by over 1 eV, and the worst by 3.9 eV. Sorted afterwards, those with a face that is said to be made neutral by a partly filled plane, or with a warning of a field, did no better than predicting no change, and those with a gap of over 6 eV were about 1.2 eV off. The work and the dipole are unchecked. About a fifth of the library was added after this comparison: most of its magnets, ordered alloys and semimetals, every crystal of over 24 atoms, and those with Pr, Nd or a noble gas.", "properties": {"valence offset": {"bar": "missed, with a mean error in a change of 0.92 eV, against a bar of 0.35 and 1.76 for predicting no change", "least_change_taken_as_resolved": "0.95 eV"}, "conduction offset": {"bar": "missed, with a mean error in a change of 0.70 eV, against a bar of 0.35 and 1.42 for predicting no change", "least_change_taken_as_resolved": "0.95 eV"}}}, "known_limit": "Our DFT code often warns that a k-mesh, which is shifted off Γ, lacks the crystal's symmetry. For 107 bulk crystals with that warning, the HSE06 gaps were within 0.1 eV of VASP's. Its effect on the slabs is untested.", "warnings": ["Nothing tests how far the two crystals would react in time, or whether this interface could be grown. Other faces, endings or oxygen contents can give very different values."], "caution": "Some of these results are doubtful; see the notes after them.", "substrate": {"formula": "BN", "space_group": "F-43m", "lattice_lengths_A": [3.611, 3.611, 3.611], "face": "(100)", "cells_in_the_ending": 2, "outer_planes_before_relaxing": "N, B₂ at 0.9 Å, N₂ at 1.8 Å, B₂ at 2.7 Å", "on_the_relaxed_bare_face": "each element's outermost atom lies at a depth of 0.0 Å for N and 0.9 Å for B", "hse06_gap_eV": 5.79, "r2scan_rvv10_gap_without_spin_orbit_coupling_eV": 4.96, "spin_orbit_coupling_included": false, "bare_ionisation_energy_eV": 10.19, "bare_electron_affinity_eV": 4.4}, "film": {"formula": "CaZnF4", "space_group": "I4_1/a", "lattice_lengths_A": [5.239, 5.239, 10.921], "face": "(001)", "cells_in_the_ending": 1, "outer_planes_before_relaxing": "F₂, CaZn at 1.0 Å, F₂ at 2.0 Å, F₂ at 2.7 Å", "on_the_relaxed_bare_face": "each element's outermost atom lies at a depth of 0.0 Å for F, 0.9 Å for Zn and 1.0 Å for Ca", "note": "The lattice lengths are the unstrained crystal's, and the bare levels the strained film's.", "hse06_gap_eV": 7.82, "r2scan_rvv10_gap_without_spin_orbit_coupling_eV": 6.02, "spin_orbit_coupling_included": true, "bare_ionisation_energy_eV": 10.54, "bare_electron_affinity_eV": 2.72}, "fit": "1 cell of CaZnF₄(001) on 4 of BN(100), with [100] along [01-1], in 26.1 Å² and 106 atoms; the film is strained by −2.5% and −2.5% in the plane and +2.4% along its normal", "values": {"valence_offset_eV": -2.74, "conduction_offset_eV": -0.71, "work_of_separation_J_per_m2": 2.98, "shortest_distance_across_A": 1.51, "interface_dipole_eV": -2.39, "alignment": "staggered (type II), with the lower conduction edge in CaZnF₄ and the higher valence edge in BN"}, "standard_errors": {}, "definitions": {"valence_offset_eV": "The film's valence edge less the substrate's.", "conduction_offset_eV": "The film's conduction edge less the substrate's.", "work_of_separation_J_per_m2": "The energy to part the interface into two relaxed slabs, with the film still strained.", "shortest_distance_across_A": "The shortest distance between an atom of the substrate and one of the film.", "interface_dipole_eV": "How far joining raises the film's levels against the substrate's, from where a common vacuum level puts them."}, "search": ["the learned potential PET-MAD, with D3's dispersion, relaxed 32 placings of 2 pairs of endings, and has a work of separation of 2.74 J/m² for this one", "BN(100) is made neutral by a partly filled outer plane, and ends, before relaxing and in 2 cells of its face, in N, B₂ at 0.9 Å, N₂ at 1.8 Å, B₂ at 2.7 Å", "CaZnF₄ ends, before relaxing and in one cell of its face, in F₂, CaZn at 1.0 Å, F₂ at 2.0 Å, F₂ at 2.7 Å"], "other_endings": ["in the same DFT with BN ending in B, N₂ at 0.9 Å, B₂ at 1.8 Å, N₂ at 2.7 Å, which ranks 0.84 J/m² behind: valence offset −2.50 eV, conduction offset −0.47 eV, dipole +1.73 eV and work of separation 2.11 J/m², with a bare ionisation energy of 6.31 eV for BN and F–B nearest across (its joined cell's furthest atom, of Zn, moved 1.40 Å; less sure, for a rearranged joined cell and the start of a reaction or of mixing)"], "bonding": "shortest distance across 1.51 Å (F–B, the film's atom first); contacts within 1.17 times their covalent radii and 0.7 Å of both atoms' shortest: F–B 7.7 per nm² at 1.51 Å, Zn–N 7.7 per nm² at 2.14 Å, Ca–N 7.7 per nm² at 2.51 Å", "structure": {"cell_A": [[0.0, 5.106, 0.0], [-5.106, 0.0, 0.0], [0.0, 0.0, 48.0]], "symbols": "N B B N N B B N N B B N N B B N N B B N N B B N N B B N N B B N N B B N N B B N N B B N N B B N N B B N N B B N N B B N N B B N F F Ca Zn F F F F Ca Zn F F F F Ca Zn F F F F Ca Zn F F F F Ca Zn F F F F Ca Zn F F F F Ca Zn F F", "substrate_atoms": 64, "positions_from_the_learned_potential_A": [[-0.0, 3.83, 7.1], [-1.0, 3.83, 8.06], [-1.56, 1.28, 8.06], [-1.28, 2.55, 8.88], [-3.83, 2.55, 8.88], [-0.0, 0.02, 9.81], [-5.11, 2.53, 9.81], [-0.0, 3.83, 10.69], [-0.0, 1.28, 10.7], [-1.28, 3.83, 11.6], [-1.28, 1.28, 11.6], [-1.28, 2.55, 12.5], [-3.83, 2.55, 12.5], [-5.11, 0.0, 13.4], [-5.11, 2.55, 13.4], [-5.11, 3.83, 14.31], [-5.11, 1.28, 14.31], [-3.83, 1.28, 15.21], [-1.28, 1.28, 15.21], [-1.28, 2.55, 16.11], [-3.83, 2.55, 16.11], [-5.11, 0.0, 17.01], [-0.0, 2.55, 17.01], [-5.1, 3.83, 17.91], [-0.0, 1.28, 17.92], [-3.82, 1.29, 18.81], [-1.3, 1.3, 18.81], [-1.28, 2.55, 19.73], [-3.83, 2.55, 19.72], [-0.01, 0.2, 20.54], [-5.08, 2.4, 20.66], [-5.07, 1.19, 21.54], [-2.56, 1.28, 7.1], [-3.55, 1.28, 8.06], [-4.12, 3.83, 8.06], [-3.83, 5.11, 8.88], [-1.28, 0.0, 8.88], [-2.55, 2.57, 9.81], [-2.55, 5.09, 9.81], [-2.55, 1.28, 10.69], [-2.55, 3.83, 10.7], [-3.83, 1.28, 11.6], [-3.83, 3.83, 11.6], [-3.83, 0.0, 12.5], [-1.28, 0.0, 12.5], [-2.55, 2.55, 13.4], [-2.55, 0.0, 13.4], [-2.55, 1.28, 14.31], [-2.55, 3.83, 14.31], [-1.28, 3.83, 15.21], [-3.83, 3.83, 15.21], [-3.83, 0.0, 16.11], [-1.28, 0.0, 16.11], [-2.55, 2.55, 17.01], [-2.55, 0.0, 17.01], [-2.55, 1.28, 17.91], [-2.55, 3.82, 17.92], [-1.26, 3.81, 18.81], [-3.84, 3.82, 18.8], [-3.83, 0.0, 19.7], [-1.27, 5.11, 19.7], [-2.58, 2.71, 20.66], [-2.54, 4.9, 20.54], [-2.59, 3.92, 21.54], [-5.06, 3.65, 40.9], [-2.51, 1.49, 40.89], [-3.78, 0.02, 39.83], [-1.23, 2.57, 40.04], [-2.14, 3.88, 38.94], [-0.32, 1.26, 38.94], [-2.89, 1.22, 38.06], [-4.68, 3.91, 38.06], [-1.23, 0.02, 37.11], [-3.78, 2.57, 37.05], [-0.01, 1.62, 36.06], [-2.45, 3.51, 36.06], [-2.47, 0.96, 35.32], [-5.09, 4.18, 35.32], [-1.23, 2.57, 34.28], [-3.78, 0.01, 34.28], [-4.72, 1.32, 33.24], [-2.84, 3.81, 33.24], [-0.29, 3.81, 32.53], [-2.17, 1.32, 32.53], [-3.78, 2.57, 31.49], [-1.23, 0.01, 31.49], [-2.54, 4.18, 30.45], [-5.03, 0.96, 30.45], [-5.03, 3.51, 29.73], [-2.54, 1.63, 29.73], [-3.78, 0.01, 28.69], [-1.23, 2.57, 28.69], [-2.17, 3.87, 27.65], [-0.29, 1.26, 27.65], [-2.83, 1.22, 26.91], [-4.74, 3.91, 26.92], [-1.25, 5.1, 25.86], [-3.82, 2.54, 25.99], [-0.04, 1.68, 24.91], [-2.48, 3.42, 24.93], [-2.56, 0.84, 24.02], [-5.07, 4.25, 24.03], [-1.27, 2.55, 23.26], [-3.83, 0.01, 22.79], [-0.03, 3.62, 21.47], [-2.52, 1.5, 21.48]], "relaxed_positions_A": [[-0.0, 3.83, 7.1], [-1.0, 3.83, 8.06], [-1.56, 1.28, 8.06], [-1.28, 2.55, 8.88], [-3.83, 2.55, 8.88], [-0.0, 0.02, 9.81], [-5.11, 2.53, 9.81], [-0.0, 3.83, 10.69], [-0.0, 1.28, 10.7], [-1.28, 3.83, 11.6], [-1.28, 1.28, 11.6], [-1.28, 2.55, 12.5], [-3.83, 2.55, 12.5], [-5.11, 0.0, 13.4], [-5.11, 2.55, 13.4], [-5.11, 3.83, 14.31], [-5.11, 1.28, 14.31], [-3.83, 1.28, 15.21], [-1.28, 1.28, 15.21], [-1.28, 2.55, 16.11], [-3.83, 2.55, 16.11], [-5.11, 0.0, 17.01], [0.0, 2.55, 17.01], [-5.11, 3.83, 17.91], [-0.0, 1.28, 17.92], [-3.82, 1.28, 18.81], [-1.29, 1.29, 18.82], [-1.28, 2.55, 19.74], [-3.82, 2.55, 19.72], [-0.01, 0.16, 20.58], [-5.07, 2.4, 20.65], [-5.07, 1.2, 21.55], [-2.56, 1.28, 7.1], [-3.55, 1.28, 8.06], [-4.12, 3.83, 8.06], [-3.83, 5.11, 8.88], [-1.28, 0.0, 8.88], [-2.55, 2.57, 9.81], [-2.55, 5.09, 9.81], [-2.55, 1.28, 10.69], [-2.55, 3.83, 10.7], [-3.83, 1.28, 11.6], [-3.83, 3.83, 11.6], [-3.83, 0.0, 12.5], [-1.28, 0.0, 12.5], [-2.55, 2.55, 13.4], [-2.55, 0.0, 13.4], [-2.55, 1.28, 14.31], [-2.55, 3.83, 14.31], [-1.28, 3.83, 15.21], [-3.83, 3.83, 15.21], [-3.83, 0.0, 16.11], [-1.28, 0.0, 16.11], [-2.55, 2.55, 17.01], [-2.55, 0.0, 17.01], [-2.56, 1.28, 17.91], [-2.55, 3.83, 17.92], [-1.26, 3.81, 18.82], [-3.84, 3.82, 18.81], [-3.83, 0.0, 19.72], [-1.27, 5.1, 19.71], [-2.58, 2.71, 20.65], [-2.53, 4.94, 20.57], [-2.58, 3.91, 21.55], [-5.09, 3.64, 40.86], [-2.55, 1.47, 40.86], [-3.82, 0.0, 39.79], [-1.26, 2.56, 40.0], [-2.17, 3.86, 38.91], [-0.35, 1.25, 38.91], [-2.92, 1.21, 38.02], [-4.71, 3.9, 38.02], [-1.26, 0.0, 37.08], [-3.82, 2.56, 37.01], [-0.04, 1.61, 36.02], [-2.48, 3.5, 36.02], [-2.51, 0.94, 35.29], [-5.12, 4.17, 35.28], [-1.26, 2.55, 34.25], [-3.81, 0.0, 34.25], [-4.76, 1.31, 33.21], [-2.87, 3.8, 33.21], [-0.32, 3.8, 32.49], [-2.2, 1.31, 32.49], [-3.81, 2.55, 31.45], [-1.26, 0.0, 31.45], [-2.57, 4.17, 30.41], [-5.06, 0.94, 30.41], [-5.06, 3.5, 29.69], [-2.57, 1.61, 29.69], [-3.81, 0.0, 28.66], [-1.26, 2.55, 28.66], [-2.2, 3.86, 27.62], [-0.32, 1.25, 27.62], [-2.87, 1.22, 26.9], [-4.77, 3.88, 26.9], [-1.27, 5.11, 25.83], [-3.82, 2.55, 25.92], [-0.05, 1.67, 24.89], [-2.48, 3.44, 24.89], [-2.59, 0.88, 24.05], [-5.06, 4.23, 24.05], [-1.27, 2.55, 23.22], [-3.82, 0.0, 22.81], [-0.03, 3.68, 21.44], [-2.51, 1.43, 21.45]], "largest_force_eV_per_A": 0.16}, "notes_on_the_results": {"warnings": ["Alone, the slab of BN has states deep in its gap, as a face that isn't fully reconstructed does. Its bare levels, the dipole and the work may therefore be far from a real surface's, and so may the line-up where the crystals hardly bond.", "The joined cell has rearranged, moving an atom of F in CaZnF₄ by 2.8 Å, and another search could end elsewhere."]}, "run_times": ["structure search with the learned potential PET-MAD and D3 (106 atoms): 636 s on 16 vCPUs (AMD EPYC).", "r²SCAN+rVV10 potentials and edges of a bulk crystal in our DFT code, 2 runs (2 to 12 atoms): 5 to 9 s each on 16 vCPUs (AMD EPYC).", "HSE06 band edges of a bulk crystal in our DFT code, 2 runs (2 to 12 atoms): 6 to 11 s each on 16 vCPUs (AMD EPYC).", "r²SCAN+rVV10 relaxation of a slab in our DFT code, 5 runs (42 to 106 atoms): 40 to 401 s each on 16 vCPUs (AMD EPYC, Intel Xeon).", "r²SCAN+rVV10 single point of a slab in our DFT code, 5 runs (42 to 106 atoms): 12 to 56 s each on 16 vCPUs (AMD EPYC, Intel Xeon)."]}